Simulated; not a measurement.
{"formula": "FrCu3SeS", "space_group": "P3m1", "property": "Bader charges", "method": {"name": "r²SCAN+rVV10, with Bader's analysis of the density", "program": "our DFT code", "known_error": "In our tests on over 100 crystals, our DFT code's and VASP's mean charges of an element differed by 0.01 e in the median, and by about 0.3 e at most, in perchlorates, where our DFT code's match a calculation with all the electrons."}, "notes": ["A Bader charge is not an oxidation state: in a salt it's usually smaller, and in an alloy it also counts how the atoms share the space.", "Our own script averages the atoms' charges, and gives any maximum of the density on a bond between two like atoms of a non-metal or metalloid to those atoms.", "The values leave out spin–orbit coupling.", "The remaining notes are on the crystal's structure and ground state.", "Nearly all the compounds of Fr from which the hull is built are copies of like elements' compounds, so a missing competing phase is likelier than usual.", "r²SCAN+rVV10 puts Cu's and Ag's filled d levels too high, so such a compound's gap is typically 0.6 to 1.1 eV too narrow, and can close."], "structure": {"cell": {"a": 5.294, "c": 7.027}, "sites": [["Fr", "1a", 0, 0, 0], ["Cu", "3d", 0.5002, 0.4998, 0.4745], ["Se", "1b", "1/3", "2/3", 0.7153], ["S", "1c", "2/3", "1/3", 0.2571]], "relaxed_in": "r²SCAN+rVV10", "starting_structure": "a guess, made by putting other elements into another crystal's structure, with its cell estimated from like compounds, by learned potentials and a fit to DFT's volumes"}, "values": {"mean_charges_e": {"Fr": 0.83, "Cu": 0.28, "Se": -0.76, "S": -0.89}, "mean_basin_volumes_Å3": {"Fr": 43.9, "Cu": 19.8, "Se": 35.9, "S": 30.1}}, "ground_state": {"method": "r²SCAN+rVV10", "program": "our DFT code", "energy_above_hull_meV_per_atom": 46, "magnetic_order": "none"}, "run_times": {"this_property": ["Our DFT code, r²SCAN+rVV10 single point with Bader charges (6 atoms, 288 k-points): 55 s on 4 vCPUs (Intel Xeon)."]}}